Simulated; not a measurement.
{"reaction": "TaH3Cp2 + CF3 → TaH2Cp2 + CHF3", "what": "Abstraction in the gas: CF3 takes H from Ta.", "abbreviations": {"Cp": "cyclopentadienyl, C5H5"}, "about": "One reaction of two uncharged molecules in the gas. The first is a precursor for atomic layer or chemical vapour deposition, a fragment of one or the product of its earlier exchanges, and the other a co-reactant, etchant, by-product or radical that it may meet. Such reactions run where doses overlap, and are only analogues of those on a surface. The reaction was listed by rule, so the same pair may react faster in another way, and its molecules may never have been made. Each is taken as a monomer, though some, such as BH3 and many of Al's, dimerise. Formulas show which atoms are joined, and no multiple bonds.", "method": {"program": "PySCF 2.15.1, in Gaussian basis sets with density fitting. Elements beyond Kr have scalar-relativistic core potentials, and lighter ones no relativity.", "search": "The learned potential OrbMol-v2 searched each molecule's shapes, conformers and spins. It sought the path from random guesses with the bonds half made, and by drawing the free molecules together, and followed each saddle down on both sides. Isomers of one complex are taken to interconvert freely.", "structures": "The lowest few forms of each molecule and the lowest path's saddles were relaxed in ωB97X-D3(BJ), in def2-TZVP with def2-SVP on C and H. So were that path's intermediates, and the reactants' complex and the deepest one where the potential binds them by over 34 kJ/mol, in one whole spin. That functional also gave the harmonic vibrations (by finite differences), the dipoles, the Mayer bond orders and the Hirshfeld charges, whose free atoms are spherical, spin-restricted Hartree–Fock ones.", "energies": "Single points on those structures in def2-TZVPD, with no counterpoise correction. ωB97M-V is the main method, and each molecule has the spin that is lowest in it. Open shells are unrestricted, and so is a singlet saddle, pair's complex or molecule with a partly filled d shell, where ωB97X-D3(BJ) finds that lower. Those states were tested for stability only in that functional, from which the others start. The d⁰ molecules of Cr, Ru and Os were tested too, unless a doubt says otherwise, but are taken as open shells only where all four functionals prefer that by 8 kJ/mol or more, since exact exchange favours it. Other singlet molecules are restricted and untested. r²SCAN has no exact exchange, and usually puts barriers too low. Spin–orbit coupling is left out, but for the levels of free O, OH and halogen atoms, which are from separate first-order PBE0 runs in our DFT code.", "thermal_terms": "Ideal gases at 1 bar, of rigid rotors with unscaled harmonic vibrations, each in one conformer. The entropy of modes under about 100 cm⁻¹ is damped by Grimme's formula. All the methods share these terms."}, "known_errors": ["Against measurements on small molecules, ωB97M-V missed three of our five marks. Its reaction enthalpies are off by 7 kJ/mol on average (8%) in 27 cases with no transition metal, which passed, and by 20 (24%) in 14 with one, which missed. Its 16 rates of abstraction are off threefold on average, which passed. Its 12 other rates are off twentyfold, and their changes between like cases by 106%, which missed. The worst are its only two of transition metals: Ti(NMe2)4 with NH3 is ten million times too slow, for no known reason, and Fe(CO)4 with H2, which changes spin, 20,000 times too fast. Its 20 activation energies are off by 7 kJ/mol (42%), which missed. In that order CCSD(T), which lacks that Ti case, is off by 6%, 16%, elevenfold, eightfold and 21%. Four more cases have no calculated rate. Nearly all the rates are of silanes and germanes, and none is of Mo, W, Ru, Rh or Ir, nor of an exchange between centres, a silylation, an addition to an oxo or a transfer of O.", "In 47 random cases with a rate, most of them small, a separate search from other random starts gave one over ten times higher in 1 (2%), by 300,000 times, and over ten times lower in 2.", "DFT refines only the potential's lowest saddle for a stage, unless that fails. "], "molecules": {"TaH3Cp2": {"spin": "singlet", "reacting_bonds": ["Ta–H 1.77 Å, order 0.92"], "charges_e": ["Ta +0.25"], "dipole_D": 2.84, "symmetry_number": 2}, "CF3": {"spin": "doublet", "dipole_D": 0.29, "symmetry_number": 3}, "TaH2Cp2": {"spin": "doublet", "charges_e": ["Ta +0.26"], "dipole_D": 2.57, "symmetry_number": 2}, "CHF3": {"spin": "singlet", "reacting_bonds": ["C–H 1.10 Å, order 0.99"], "charges_e": ["C +0.21"], "dipole_D": 1.66, "symmetry_number": 3}}, "reaction_enthalpy_at_298_K_kJ_mol": {"ωB97M-V": -186.1, "PW6B95-D3(BJ)": -172.5, "PBE0-D3(BJ)": -169.8, "r²SCAN-D4": -160.4, "range": "25.7 kJ/mol, 15% of their mean size", "signs": "agree"}, "of_which_zero_point_kJ_mol": 8.7, "reaction_entropy_at_298_K_J_mol_K": 2.7, "ωB97M-V_reaction_free_energy_at_1_bar_kJ_mol": {"100 °C": -187.0, "200 °C": -187.0, "300 °C": -187.0, "400 °C": -186.8}, "paths": [{"whole_spin": "doublet", "tries": 224, "path": "The lowest found, which DFT didn't confirm whole, so it has no rate. A lower one may exist.", "stages": [{"no_saddle_in_DFT": "The potential has one between the reactants' complex and the products' complex. DFT converged no saddle from it.", "electronic_energy_of_the_potentials_saddle_over_the_free_reactants_kJ_mol": {"ωB97M-V": -19.5, "PW6B95-D3(BJ)": -22.7, "PBE0-D3(BJ)": -17.7, "r²SCAN-D4": -23.6, "range": "5.9 kJ/mol, 28% of their mean size", "signs": "agree"}}], "lowest_complexes_found": [{"what": "the products' complex", "enthalpy_over_the_free_reactants_at_298_K_kJ_mol": {"ωB97M-V": -204.6, "PW6B95-D3(BJ)": -190.3, "PBE0-D3(BJ)": -188.1, "r²SCAN-D4": -176.6, "range": "28.0 kJ/mol, 15% of their mean size", "signs": "agree"}, "entropy_at_298_K_J_mol_K": -132.6, "parting": ["Ta–H 3.16 Å, order 0.06"], "forming": ["C–H 1.10 Å, order 0.95"], "charge_on_the_first_reactants_atoms_e": 0.08, "spin_on_them": 0.99}]}], "doubts": ["An open 5d shell has strong spin–orbit coupling, which is left out, and can move these energies by tens of kJ/mol."], "run_times": ["search over shapes, conformers and spins, with the learned potential OrbMol-v2, 4 runs (4 to 24 atoms): 11 to 188 s each on 4 vCPUs (AMD EPYC, Intel Xeon).", "ωB97X-D3(BJ) relaxations and vibrations, and single points in four functionals, in PySCF, 2 runs (23 to 24 atoms): 2,384 to 2,804 s each on 8 vCPUs (AMD EPYC).", "ωB97X-D3(BJ) relaxations and vibrations, and single points in four functionals, in PySCF, 2 runs (4 to 5 atoms): 54 to 77 s each on 4 vCPUs (AMD EPYC).", "search for a reaction's path, with the learned potential OrbMol-v2, 2 runs (28 atoms): 1,251 to 1,271 s each on 16 vCPUs (AMD EPYC).", "ωB97X-D3(BJ) saddle search and vibrations, and single points in four functionals, in PySCF (28 atoms): 43,052 s on 16 vCPUs (AMD EPYC).", "ωB97X-D3(BJ) relaxation of a complex, its vibrations, and single points in four functionals, in PySCF (28 atoms): 7,282 s on 16 vCPUs (AMD EPYC)."]}